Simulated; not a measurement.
{"series": "Diffusion of Ru along grain boundaries of W (bcc)", "what_changes": "the boundary", "about": "These values are gathered from the members' own records, and the series may have further members that aren't given here. A pair of members is compared in the methods that have both. The methods disagree on it if two put it in opposite orders, each by more than any stated margin, and it's otherwise too close to tell if one is within that margin. Signs are counted likewise. A percentage is null where the mean size is within the margin. Agreement between methods doesn't show that they're right.", "quantities": [{"quantity": "activation energy in the easiest direction, in eV", "methods_and_checks": ["r²SCAN forms and saddles in the DFT code, from a learned potential's search, with the other methods as single points on those structures, scaled to their own lattices. They're at 0 K, with one defect in a small periodic cell. Each activation energy counts from the lowest state in its own cell, so a boundary that binds the mover can have a higher one than the crystal and still carry more. H, B, C, N and O were made to travel only as interstitials. This sort missed its lab check, of activation energies in metals. Differences between guests in one metal were off by 0.41 eV, or 148% of their measured size. Differences between metals' self-diffusion were off by 0.50 eV, or 54% of their measured size. Most guests' measurements are of the triple product, which includes segregation, and were compared with the route's top over the guest in the perfect crystal. The median of three of our higher-energy boundaries stood for a polycrystal. Each was taken in its easiest direction, though a real polycrystal needs the harder ones too."], "members": [{"member": "Σ3 (112)[1-10] symmetric tilt boundary", "r²SCAN": 4.73, "PBEsol": 4.55, "RPBE": 4.27}, {"member": "Σ5 (310)[001] symmetric tilt boundary", "note": "For Ru as an interstitial, or on a site beside an interstitial W atom, at the boundary: at its highest point in either direction the two sides have sheared by 0.5 Å, which one defect couldn't do to a wide boundary, so that barrier may depend on the cell's width.", "r²SCAN": 3.39, "PBEsol": 3.09, "RPBE": 3.08}, {"member": "Σ3 (111)[1-10] symmetric tilt boundary", "r²SCAN": 2.43, "PBEsol": 2.46, "RPBE": 2.27}, {"member": "Σ9 (114)[1-10] symmetric tilt boundary", "r²SCAN": 2.63, "PBEsol": 2.56, "RPBE": 2.46}, {"member": "Σ5 (210)[001] symmetric tilt boundary", "r²SCAN": 2.19, "PBEsol": 2.26, "RPBE": 2.09}], "agreement": {"margin": 0.05, "all methods": {"on_each_member's_sign": {"agree": 5, "disagree": 0}, "on_each_pair's_order": {"agree": 10, "disagree": 0}}, "PBEsol against r²SCAN": {"on_each_member's_sign": {"agree": 5, "disagree": 0}, "on_each_pair's_order": {"agree": 10, "disagree": 0}, "mean_difference": -0.09, "mean_absolute_difference_as_percent_of_the_mean_size": 4.2, "mean_absolute_difference_in_changes_between_members_as_percent_of_their_mean_size": 15.7}, "RPBE against r²SCAN": {"on_each_member's_sign": {"agree": 5, "disagree": 0}, "on_each_pair's_order": {"agree": 10, "disagree": 0}, "mean_difference": -0.24, "mean_absolute_difference_as_percent_of_the_mean_size": 7.8, "mean_absolute_difference_in_changes_between_members_as_percent_of_their_mean_size": 14.4}}}, {"quantity": "segregation energy of the lowest state, in eV (negative where it's bound)", "methods_and_checks": ["r²SCAN forms and saddles in the DFT code, from a learned potential's search, with the other methods as single points on those structures, scaled to their own lattices. They're at 0 K, with one defect in a small periodic cell. Each activation energy counts from the lowest state in its own cell, so a boundary that binds the mover can have a higher one than the crystal and still carry more. H, B, C, N and O were made to travel only as interstitials. This sort missed its lab check, of activation energies in metals. Differences between guests in one metal were off by 0.41 eV, or 148% of their measured size. Differences between metals' self-diffusion were off by 0.50 eV, or 54% of their measured size. Most guests' measurements are of the triple product, which includes segregation, and were compared with the route's top over the guest in the perfect crystal. The median of three of our higher-energy boundaries stood for a polycrystal. Each was taken in its easiest direction, though a real polycrystal needs the harder ones too."], "members": [{"member": "Σ3 (112)[1-10] symmetric tilt boundary", "r²SCAN": -0.62, "PBEsol": -0.59, "RPBE": -0.57}, {"member": "Σ5 (310)[001] symmetric tilt boundary", "note": "For Ru as an interstitial, or on a site beside an interstitial W atom, at the boundary: at its highest point in either direction the two sides have sheared by 0.5 Å, which one defect couldn't do to a wide boundary, so that barrier may depend on the cell's width.", "r²SCAN": -1.04, "PBEsol": -0.98, "RPBE": -0.96}, {"member": "Σ3 (111)[1-10] symmetric tilt boundary", "r²SCAN": -1.53, "PBEsol": -1.47, "RPBE": -1.4}, {"member": "Σ9 (114)[1-10] symmetric tilt boundary", "r²SCAN": -1.51, "PBEsol": -1.42, "RPBE": -1.37}, {"member": "Σ5 (210)[001] symmetric tilt boundary", "r²SCAN": -1.46, "PBEsol": -1.4, "RPBE": -1.38}], "agreement": {"margin": 0.05, "all methods": {"on_each_member's_sign": {"agree": 5, "disagree": 0}, "on_each_pair's_order": {"agree": 7, "disagree": 0, "too_close_to_tell": 3}}, "PBEsol against r²SCAN": {"on_each_member's_sign": {"agree": 5, "disagree": 0}, "on_each_pair's_order": {"agree": 8, "disagree": 0, "too_close_to_tell": 2}, "mean_difference": 0.06, "mean_absolute_difference_as_percent_of_the_mean_size": 4.9, "mean_absolute_difference_in_changes_between_members_as_percent_of_their_mean_size": 5.2}, "RPBE against r²SCAN": {"on_each_member's_sign": {"agree": 5, "disagree": 0}, "on_each_pair's_order": {"agree": 7, "disagree": 0, "too_close_to_tell": 3}, "mean_difference": 0.096, "mean_absolute_difference_as_percent_of_the_mean_size": 7.8, "mean_absolute_difference_in_changes_between_members_as_percent_of_their_mean_size": 10.0}}}, {"quantity": "activation energy in the easiest direction less the perfect crystal's, in eV", "methods_and_checks": ["r²SCAN forms and saddles in the DFT code, from a learned potential's search, with the other methods as single points on those structures, scaled to their own lattices. They're at 0 K, with one defect in a small periodic cell. Each activation energy counts from the lowest state in its own cell, so a boundary that binds the mover can have a higher one than the crystal and still carry more. H, B, C, N and O were made to travel only as interstitials. This sort missed its lab check, of activation energies in metals. Differences between guests in one metal were off by 0.41 eV, or 148% of their measured size. Differences between metals' self-diffusion were off by 0.50 eV, or 54% of their measured size. Most guests' measurements are of the triple product, which includes segregation, and were compared with the route's top over the guest in the perfect crystal. The median of three of our higher-energy boundaries stood for a polycrystal. Each was taken in its easiest direction, though a real polycrystal needs the harder ones too."], "members": [{"member": "Σ3 (112)[1-10] symmetric tilt boundary", "r²SCAN": -0.12, "PBEsol": 0.01, "RPBE": -0.02}, {"member": "Σ5 (310)[001] symmetric tilt boundary", "note": "For Ru as an interstitial, or on a site beside an interstitial W atom, at the boundary: at its highest point in either direction the two sides have sheared by 0.5 Å, which one defect couldn't do to a wide boundary, so that barrier may depend on the cell's width.", "r²SCAN": -1.45, "PBEsol": -1.45, "RPBE": -1.21}, {"member": "Σ3 (111)[1-10] symmetric tilt boundary", "r²SCAN": -2.42, "PBEsol": -2.08, "RPBE": -2.02}, {"member": "Σ9 (114)[1-10] symmetric tilt boundary", "r²SCAN": -2.22, "PBEsol": -1.99, "RPBE": -1.84}, {"member": "Σ5 (210)[001] symmetric tilt boundary", "r²SCAN": -2.65, "PBEsol": -2.29, "RPBE": -2.2}], "agreement": {"margin": 0.05, "all methods": {"on_each_member's_sign": {"agree": 4, "disagree": 0, "too_close_to_tell": 1}, "on_each_pair's_order": {"agree": 10, "disagree": 0}}, "PBEsol against r²SCAN": {"on_each_member's_sign": {"agree": 4, "disagree": 0, "too_close_to_tell": 1}, "on_each_pair's_order": {"agree": 10, "disagree": 0}, "mean_difference": 0.212, "mean_absolute_difference_as_percent_of_the_mean_size": 12.0, "mean_absolute_difference_in_changes_between_members_as_percent_of_their_mean_size": 15.4}, "RPBE against r²SCAN": {"on_each_member's_sign": {"agree": 4, "disagree": 0, "too_close_to_tell": 1}, "on_each_pair's_order": {"agree": 10, "disagree": 0}, "mean_difference": 0.314, "mean_absolute_difference_as_percent_of_the_mean_size": 17.7, "mean_absolute_difference_in_changes_between_members_as_percent_of_their_mean_size": 14.3}}}, {"quantity": "activation energy of that mover's dilute flux in the easiest direction less the perfect crystal's, in eV (with the segregation energy counted)", "methods_and_checks": ["r²SCAN forms and saddles in the DFT code, from a learned potential's search, with the other methods as single points on those structures, scaled to their own lattices. They're at 0 K, with one defect in a small periodic cell. Each activation energy counts from the lowest state in its own cell, so a boundary that binds the mover can have a higher one than the crystal and still carry more. H, B, C, N and O were made to travel only as interstitials. This sort missed its lab check, of activation energies in metals. Differences between guests in one metal were off by 0.41 eV, or 148% of their measured size. Differences between metals' self-diffusion were off by 0.50 eV, or 54% of their measured size. Most guests' measurements are of the triple product, which includes segregation, and were compared with the route's top over the guest in the perfect crystal. The median of three of our higher-energy boundaries stood for a polycrystal. Each was taken in its easiest direction, though a real polycrystal needs the harder ones too."], "members": [{"member": "Σ3 (112)[1-10] symmetric tilt boundary", "r²SCAN": -0.74, "PBEsol": -0.58, "RPBE": -0.59}, {"member": "Σ5 (310)[001] symmetric tilt boundary", "note": "For Ru as an interstitial, or on a site beside an interstitial W atom, at the boundary: at its highest point in either direction the two sides have sheared by 0.5 Å, which one defect couldn't do to a wide boundary, so that barrier may depend on the cell's width.", "r²SCAN": -2.49, "PBEsol": -2.44, "RPBE": -2.17}, {"member": "Σ3 (111)[1-10] symmetric tilt boundary", "r²SCAN": -3.95, "PBEsol": -3.55, "RPBE": -3.42}, {"member": "Σ9 (114)[1-10] symmetric tilt boundary", "r²SCAN": -3.73, "PBEsol": -3.41, "RPBE": -3.21}, {"member": "Σ5 (210)[001] symmetric tilt boundary", "r²SCAN": -4.11, "PBEsol": -3.69, "RPBE": -3.58}], "agreement": {"margin": 0.05, "all methods": {"on_each_member's_sign": {"agree": 5, "disagree": 0}, "on_each_pair's_order": {"agree": 10, "disagree": 0}}, "PBEsol against r²SCAN": {"on_each_member's_sign": {"agree": 5, "disagree": 0}, "on_each_pair's_order": {"agree": 10, "disagree": 0}, "mean_difference": 0.27, "mean_absolute_difference_as_percent_of_the_mean_size": 9.0, "mean_absolute_difference_in_changes_between_members_as_percent_of_their_mean_size": 12.0}, "RPBE against r²SCAN": {"on_each_member's_sign": {"agree": 5, "disagree": 0}, "on_each_pair's_order": {"agree": 10, "disagree": 0}, "mean_difference": 0.41, "mean_absolute_difference_as_percent_of_the_mean_size": 13.6, "mean_absolute_difference_in_changes_between_members_as_percent_of_their_mean_size": 11.8}}}]}